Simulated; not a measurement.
{"series": "Rh in conducting borides, oxides and phosphides, between the sites", "what_changes": "the host", "about": "These values are gathered from the members' own records, and the series may have further members that aren't given here. A pair of members is compared in the methods that have both. The methods disagree on it if two put it in opposite orders, each by more than any stated margin, and it's otherwise too close to tell if one is within that margin. Signs are counted likewise. A percentage is null where the mean size is within the margin. Agreement between methods doesn't show that they're right.", "quantities": [{"quantity": "the solution energy from the guest's element, in eV", "methods_and_checks": [{"for": ["TiB₂", "ZrB₂", "NbB₂", "MoP", "HfB₂", "TaB₂", "IrO₂"], "about": "Calculated in the DFT code at 0 K, at r²SCAN's structures, which began from a learned potential's search. The other methods are single points. These solution energies haven't been checked against measurements."}, {"for": ["RuO₂"], "about": "The other methods are single points. These solution energies haven't been checked against measurements."}], "members": [{"member": "TiB₂", "note": "In its lowest form the guest has taken a host atom's site, and pushed that atom out. Its own record lists a doubt.", "r²SCAN": 9.64, "PBEsol": 9.62, "RPBE": 9.25, "optB86b-vdW": 9.51}, {"member": "ZrB₂", "note": "In its lowest form the guest has taken a host atom's site, and pushed that atom out. Its own record lists a doubt.", "r²SCAN": 7.34, "PBEsol": 7.67, "RPBE": 7.23, "optB86b-vdW": 7.45}, {"member": "NbB₂", "note": "In its lowest form the guest has taken a host atom's site, and pushed that atom out. Its own record lists a doubt.", "r²SCAN": 5.87, "PBEsol": 6.15, "RPBE": 5.79, "optB86b-vdW": 5.93}, {"member": "MoP", "r²SCAN": 4.59, "PBEsol": 4.63, "RPBE": 4.4, "optB86b-vdW": 4.55}, {"member": "RuO₂"}, {"member": "HfB₂", "note": "In its lowest form the guest has taken a host atom's site, and pushed that atom out. Its own record lists a doubt.", "r²SCAN": 8.17, "PBEsol": 8.38, "RPBE": 7.78, "optB86b-vdW": 8.12}, {"member": "TaB₂", "note": "In its lowest form the guest has taken a host atom's site, and pushed that atom out. Its own record lists a doubt.", "r²SCAN": 5.58, "PBEsol": 5.83, "RPBE": 5.34, "optB86b-vdW": 5.58}, {"member": "IrO₂", "r²SCAN": 4.92, "PBEsol": 5.16, "RPBE": 4.98, "optB86b-vdW": 4.99}]}, {"quantity": "the migration barrier as an interstitial, along the easiest direction, in eV", "methods_and_checks": [{"for": ["TiB₂", "ZrB₂", "NbB₂", "MoP", "HfB₂", "TaB₂", "IrO₂"], "about": "Calculated in the DFT code at 0 K, at r²SCAN's structures, which began from a learned potential's search. The other methods are single points. Interstitials' barriers in compounds haven't been checked against measurements."}, {"for": ["RuO₂"], "about": "The other methods are single points. Interstitials' barriers in compounds haven't been checked against measurements."}], "members": [{"member": "TiB₂", "note": "In its lowest form the guest has taken a host atom's site, and pushed that atom out. Its own record lists a doubt.", "r²SCAN": 0.74, "PBEsol": 0.83, "RPBE": 0.79, "optB86b-vdW": 0.73}, {"member": "ZrB₂", "note": "In its lowest form the guest has taken a host atom's site, and pushed that atom out. Its own record lists a doubt.", "r²SCAN": 2.95, "PBEsol": 2.74, "RPBE": 2.9, "optB86b-vdW": 2.84}, {"member": "NbB₂", "note": "In its lowest form the guest has taken a host atom's site, and pushed that atom out. Its own record lists a doubt.", "r²SCAN": 3.52, "PBEsol": 3.46, "RPBE": 3.42, "optB86b-vdW": 3.38}, {"member": "MoP", "r²SCAN": 1.9, "PBEsol": 1.86, "RPBE": 1.77, "optB86b-vdW": 1.79}, {"member": "RuO₂"}, {"member": "HfB₂", "note": "In its lowest form the guest has taken a host atom's site, and pushed that atom out. Its own record lists a doubt.", "r²SCAN": 3.02, "PBEsol": 2.82, "RPBE": 3.08, "optB86b-vdW": 2.93}, {"member": "TaB₂", "note": "In its lowest form the guest has taken a host atom's site, and pushed that atom out. Its own record lists a doubt.", "r²SCAN": 4.23, "PBEsol": 4.12, "RPBE": 4.12, "optB86b-vdW": 4.02}, {"member": "IrO₂", "r²SCAN": 0.15, "PBEsol": 0.18, "RPBE": 0.19, "optB86b-vdW": 0.18}]}]}